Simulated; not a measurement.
{"series": "Selective deposition: each precursor on a layer of aniline on Cu₂O(100) with 5.6 bridging OH per nm² (a model of copper's native oxide)", "what_changes": "the precursor", "about": "These values are gathered from the members' own records, and the series may have further members that aren't given here. A pair of members is compared in the methods that have both. The methods disagree on it if two put it in opposite orders, each by more than any stated margin, and it's otherwise too close to tell if one is within that margin. Signs are counted likewise. A percentage is null where the mean size is within the margin. Agreement between methods doesn't show that they're right.", "quantities": [{"quantity": "the whole precursor's adsorption energy on the full layer, in eV", "methods_and_checks": ["Plane-wave PAW DFT on slabs in the DFT code. Learned potentials proposed the structures, r²SCAN+rVV10 converged them, and any other method is a single point on those. Energies have no zero-point terms. Each member has the fastest of its searched reactions, by transition-state theory at 250 °C and 10 Pa, so the sort can change along the series. A product can fall back until its by-product leaves, or until a further step uses it up, which is assumed to take a second. An H atom that splits off an arriving molecule on a metal is assumed not to return. The layer is one packing in a small periodic cell, on an ideal slab, and a missing molecule repeats in every cell. A real layer has a range of gaps, and boundaries and dirt, and can spread aside to make room. A co-reactant can also change it, as by hydrolysing a silane's remaining ligands. So these numbers don't say whether a real film grows. No barrier in a layer has been checked against a measurement. Forty cases on layers were searched again, from another seed and with twice the effort. In r²SCAN+rVV10, 76 bound states moved by 0.06 eV on average (5% of the binding), and three were lower by 0.2 to 0.9 eV. 126 reactions' tops moved by 0.15 eV (13% of their mean distance from the gas's level): 12 were lower by 0.2 to 1.3 eV, and 14 higher by 0.2 to 1.0. So the fastest rate at 250 °C moved over a hundredfold on 17 of 75 faces. Both searches share their potentials and their rules for sites, and can miss the same path. These are calculated steps on ideal slabs, and no forecast of whether or where a film grows, even where the methods agree. A rule that we built on such steps called 22 of 50 published cases of selective deposition rightly (44%), where always saying “no selectivity” gets 25."], "members": [{"member": "HfCl₄ [hafnium tetrachloride]", "r²SCAN+rVV10": -0.5, "rev-vdW-DF2": -0.35, "optB88-vdW": -0.54, "HSE06-D3(BJ)": -0.55}, {"member": "MoCl₅ [molybdenum pentachloride]", "note": "It's held by a transfer of charge, with no bond, and so this depends on its coverage.", "r²SCAN+rVV10": -0.98, "rev-vdW-DF2": -0.75, "optB88-vdW": -0.99, "HSE06-D3(BJ)": -0.8}, {"member": "Ru(tmm)(CO)₃ [tricarbonyl(trimethylenemethane)ruthenium]", "r²SCAN+rVV10": -0.52, "rev-vdW-DF2": -0.43, "optB88-vdW": -0.65, "HSE06-D3(BJ)": -0.54}]}, {"quantity": "the energy of the fastest reaction's top on the full layer, from the reactants, in eV"}, {"quantity": "the whole precursor's adsorption energy on the layer with one molecule missing, in eV", "methods_and_checks": ["Plane-wave PAW DFT on slabs in the DFT code. Learned potentials proposed the structures, r²SCAN+rVV10 converged them, and any other method is a single point on those. Energies have no zero-point terms. Each member has the fastest of its searched reactions, by transition-state theory at 250 °C and 10 Pa, so the sort can change along the series. A product can fall back until its by-product leaves, or until a further step uses it up, which is assumed to take a second. An H atom that splits off an arriving molecule on a metal is assumed not to return. The layer is one packing in a small periodic cell, on an ideal slab, and a missing molecule repeats in every cell. A real layer has a range of gaps, and boundaries and dirt, and can spread aside to make room. A co-reactant can also change it, as by hydrolysing a silane's remaining ligands. So these numbers don't say whether a real film grows. No barrier in a layer has been checked against a measurement. Forty cases on layers were searched again, from another seed and with twice the effort. In r²SCAN+rVV10, 76 bound states moved by 0.06 eV on average (5% of the binding), and three were lower by 0.2 to 0.9 eV. 126 reactions' tops moved by 0.15 eV (13% of their mean distance from the gas's level): 12 were lower by 0.2 to 1.3 eV, and 14 higher by 0.2 to 1.0. So the fastest rate at 250 °C moved over a hundredfold on 17 of 75 faces. Both searches share their potentials and their rules for sites, and can miss the same path. These are calculated steps on ideal slabs, and no forecast of whether or where a film grows, even where the methods agree. A rule that we built on such steps called 22 of 50 published cases of selective deposition rightly (44%), where always saying “no selectivity” gets 25."], "members": [{"member": "HfCl₄ [hafnium tetrachloride]", "r²SCAN+rVV10": -1.39, "optB88-vdW": -1.24, "HSE06-D3(BJ)": -1.41}, {"member": "MoCl₅ [molybdenum pentachloride]", "note": "It's held by a transfer of charge, with no bond, and so this depends on its coverage.", "r²SCAN+rVV10": -2.0, "rev-vdW-DF2": -1.41, "optB88-vdW": -1.78, "HSE06-D3(BJ)": -1.96}, {"member": "Ru(tmm)(CO)₃ [tricarbonyl(trimethylenemethane)ruthenium]", "r²SCAN+rVV10": -0.67, "rev-vdW-DF2": -0.48, "optB88-vdW": -0.84, "HSE06-D3(BJ)": -0.67}]}, {"quantity": "the energy of the fastest reaction's top on the layer with one molecule missing, from the reactants, in eV"}]}